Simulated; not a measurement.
{"formula": "FrNaSO4", "space_group": "P2_1/m", "property": "effective masses", "method": {"name": "r²SCAN without spin–orbit coupling or phonons, as the bare bands' conductivity masses, averaged over each edge's carriers at 300 K", "program": "The DFT code and BoltzTraP2 26.3.1"}, "notes": ["A carrier's mass is the harmonic mean over directions.", "The distance to the next band is the least at one k-point, among the states within 0.1 eV of the edge.", "Values are capped at 50 mₑ. A heavier mass is only rough, and the interpolation's noise can make it far too light.", "Coordinates of k are in the reciprocal axes of the conventional cell.", "The remaining notes are on the crystal's structure and ground state.", "Nearly all the compounds of Fr from which the hull is built are copies of like elements' compounds, so a missing competing phase is likelier than usual.", "The gap in r²SCAN is typically 20 to 30% too narrow, by our tests."], "caution": "Some of these results are doubtful; see the notes after them.", "values": {"electron_mass_mₑ": 0.46, "electron_masses_by_direction_mₑ": {"along b": 0.44, "at 24° from [101]": 0.45, "along [10−1]": 0.48}, "electron_density_of_states_mass_mₑ": 0.45, "effective_density_of_conduction_states_at_300_K_per_cm3": 7.6e+18, "conduction_bottom_at": "Γ", "distance_to_the_next_conduction_band_eV": 1.33, "hole_mass_mₑ": 12, "hole_masses_by_direction_mₑ": {"along b": 5.6, "at 15° from c": 21, "at 15° from the normal to the bc plane": "over 50"}, "hole_density_of_states_mass_mₑ": 16, "effective_density_of_valence_states_at_300_K_per_cm3": 1.5e+21, "valence_top_at": "zone-boundary point k = (0.5, 0, −0.5)", "distance_to_the_next_valence_band_eV": 0.0}, "structure": {"cell": {"a": 5.411, "b": 5.571, "c": 8.376, "beta": 93.61}, "sites": [["Fr", "2e", 0.2492, 0.25, 0.1338], ["Na", "2e", 0.7976, 0.25, 0.4606], ["S", "2e", 0.3239, 0.25, 0.6828], ["O", "2e", 0.2306, 0.25, 0.5112], ["O", "2e", 0.5984, 0.25, 0.6938], ["O", "4f", 0.233, 0.0307, 0.7608]], "relaxed_in": "r²SCAN", "starting_structure": "a guess, made by putting other elements into another crystal's structure, with its cell estimated from like compounds, by learned potentials and a fit to DFT's volumes"}, "ground_state": {"method": "r²SCAN", "program": "dft", "energy_above_hull_meV_per_atom": 15, "magnetic_order": "none"}, "notes_on_the_results": {"notes": ["Holes, whose edge lies at the zone-boundary point k = (0.5, 0, −0.5): 5.56 mₑ along b, 21.3 at 15° from c and 70 at 15° from the normal to the bc plane, with a harmonic mean of 12.4. Their density-of-states mass, with all bands and valleys, is 15.6 mₑ. At the edge's own wavevector, the next band lies 0.05 eV lower. Among the states within 0.1 eV of the edge, that vertical distance falls to zero.", "HSE06 puts the valence top at zone-boundary point k = (0, 0, 0.5), so the holes' masses may differ from these."], "on_the_method": {"known_error": "We have no test on bands as narrow as its holes', whose masses depend strongly on the functional, and whose real carriers often hop as small polarons, while in our tests the electrons' masses of 12 semiconductors were 8% off HSE06's."}}, "run_times": {"this_property": ["r²SCAN single point with band energies, 5 runs (14 atoms, 36 k-points): from 11 s (bands at 73 k-points) to 37 s (bands at 320 k-points) on 16 vCPUs, summing to 99 s.", "r²SCAN single point with band energies (14 atoms, 36 k-points, bands at 1 k-point): 16 s on 4 vCPUs (Intel Xeon).", "BoltzTraP2, band interpolation and Boltzmann transport (14 atoms, 7 bands, 303 irreducible k-points): 5 s on 4 vCPUs (AMD EPYC).", "Together these used 28 vCPU-minutes."]}}